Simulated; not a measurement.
{"material": "P-4m2 Si₃Ge(110) [diamond structure (100)] on Fm-3m NaH(100)", "family": "junctions of semiconductors and insulators", "design": {"substrate": "NaH", "film": "Si3Ge", "fit": 1}, "method": "One abrupt interface between two stoichiometric slabs in vacuum, at 0 K, with the film strained to the substrate. Indices are on the axes of each space group's standard setting. Each crystal was relaxed beforehand in r²SCAN+rVV10 in VASP. The learned potential PET-MAD ranked its faces and endings, and with D3 chose the arrangement, and but for magnetic metals and some other magnets set the film's thinning and inner displacements and each slab's far face, which DFT holds as they are. r²SCAN+rVV10 in our DFT code (PAW, 480 eV, dipole correction) relaxed up to 6 Å on each side of the interface, and the same atoms of each slab alone, for up to three pairs of endings. The values are those of the pair with the highest work of separation less the cost of its two cuts, which is the potential's less what the bare slabs gain in DFT. Band edges are those of the unstrained bulk crystals in HSE06, plus any spin–orbit shift from r²SCAN in VASP, lined up by the atoms' potentials in each slab's middle, and followed to the interface along any field there.", "check_against_measurements": {"summary": "The valence offsets were compared with published measurements on 103 pairs, whatever face was measured, and the conduction offsets on 40, many of them derived from measured gaps. They were 0.91 and 0.93 eV off (root mean square). Half of the valence offsets were within 0.38 eV, but 19 missed by over 1 eV, and the worst by 3.9 eV. Sorted afterwards, those with a face that is said to be made neutral by a partly filled plane, or with a warning of a field, did no better than predicting no change, and those with a gap of over 6 eV were about 1.2 eV off. The work and the dipole are unchecked. About a fifth of the library was added after this comparison: most of its magnets, ordered alloys and semimetals, every crystal of over 24 atoms, and those with Pr, Nd or a noble gas.", "properties": {"valence offset": {"bar": "missed, with a mean error in a change of 0.92 eV, against a bar of 0.35 and 1.76 for predicting no change", "least_change_taken_as_resolved": "0.95 eV"}, "conduction offset": {"bar": "missed, with a mean error in a change of 0.70 eV, against a bar of 0.35 and 1.42 for predicting no change", "least_change_taken_as_resolved": "0.95 eV"}}}, "known_limit": "Our DFT code often warns that a k-mesh, which is shifted off Γ, lacks the crystal's symmetry. For 107 bulk crystals with that warning, the HSE06 gaps were within 0.1 eV of VASP's. Its effect on the slabs is untested.", "warnings": ["Under this face, Si₃Ge's ordered cell has planes with unlike shares of Si and Ge, where a random alloy's are alike. So its bare levels and the values belong to this ordering and ending, and needn't be the alloy's.", "Si₃Ge is a small ordered cell, which stands for a crystal whose mixed atoms are usually disordered. Its gap and band edges may differ from a random one's by a few tenths of an eV.", "Nothing tests how far the two crystals would react in time, or whether this interface could be grown. Other faces, endings or oxygen contents can give very different values."], "caution": "Some of these results are doubtful; see the notes after them.", "substrate": {"formula": "NaH", "space_group": "Fm-3m", "lattice_lengths_A": [4.759, 4.759, 4.759], "face": "(100)", "cells_in_the_ending": 1, "outer_planes_before_relaxing": "NaH, NaH at 2.4 Å", "on_the_relaxed_bare_face": "each element's outermost atom lies at a depth of 0.0 Å for H and 0.0 Å for Na", "hse06_gap_eV": 4.9, "r2scan_rvv10_gap_without_spin_orbit_coupling_eV": 4.4, "spin_orbit_coupling_included": false, "bare_ionisation_energy_eV": 5.01, "bare_electron_affinity_eV": 0.12}, "film": {"formula": "Si3Ge", "space_group": "P-4m2", "lattice_lengths_A": [3.868, 3.868, 5.496], "face": "(110)", "cells_in_the_ending": 1, "outer_planes_before_relaxing": "Si, SiGe at 1.4 Å, Si₂ at 2.7 Å (the cut goes through a plane of Si₂, and leaves it partly filled, with Si)", "on_the_relaxed_bare_face": "each element's outermost atom lies at a depth of 0.0 Å for Si and 0.6 Å for Ge", "note": "The lattice lengths are the unstrained crystal's, and the bare levels the strained film's.", "hse06_gap_eV": 0.82, "r2scan_rvv10_gap_without_spin_orbit_coupling_eV": 0.47, "spin_orbit_coupling_included": true, "bare_ionisation_energy_eV": 4.83, "bare_electron_affinity_eV": 4.0}, "fit": "2 cells of Si₃Ge(110) on 5 of NaH(100), with [1-11] along [01-3], in 56.6 Å² and 160 atoms; the film is strained by −2.7% and −3.2% in the plane and +2.7% along its normal", "values": {"valence_offset_eV": 3.04, "conduction_offset_eV": -1.03, "work_of_separation_J_per_m2": 0.95, "shortest_distance_across_A": 1.58, "interface_dipole_eV": 2.86, "alignment": "straddling (type I), with the lower conduction edge in Si₃Ge and the higher valence edge in Si₃Ge"}, "standard_errors": {}, "definitions": {"valence_offset_eV": "The film's valence edge less the substrate's.", "conduction_offset_eV": "The film's conduction edge less the substrate's.", "work_of_separation_J_per_m2": "The energy to part the interface into two relaxed slabs, with the film still strained.", "shortest_distance_across_A": "The shortest distance between an atom of the substrate and one of the film.", "interface_dipole_eV": "How far joining raises the film's levels against the substrate's, from where a common vacuum level puts them."}, "search": ["the learned potential PET-MAD, with D3's dispersion, relaxed 32 placings, and has a work of separation of 1.04 J/m² for this one", "NaH ends, before relaxing and in one cell of its face, in NaH, NaH at 2.4 Å", "Si₃Ge ends, before relaxing and in one cell of its face, in Si, SiGe at 1.4 Å, Si₂ at 2.7 Å (the cut goes through a plane of Si₂, and leaves it partly filled, with Si)", "Si₃Ge's indices are on its ordered cell's axes, and its (110) is the (100) face of its parent diamond structure", "the far face of Si₃Ge, away from the interface, is capped with hydrogen, which the count of atoms includes"], "other_endings": [], "bonding": "shortest distance across 1.58 Å (Si–H, the film's atom first); contacts within 1.17 times their covalent radii and 0.7 Å of both atoms' shortest: Si–H 3.5 per nm² at 1.58 Å, Si–Na 3.5 per nm² at 2.99–3.00 Å, Ge–Na 3.5 per nm² at 3.11 Å", "structure": {"cell_A": [[3.365, 6.73, 0.0], [-6.73, 3.365, 0.0], [0.0, 0.0, 57.6]], "symbols": "Na H Na H Na H Na H Na H Na H Na H Na H Na H Na H Na H Na H Na H Na H Na H Na H Na H Na H Na H Na H Na H Na H Na H Na H Na H Na H Na H Na H Na H Na H Na H Na H Na H Na H Na H Na H Na H Na H Na H Na H Si Ge Si Si Si Ge Si Si Si Ge Si Si Si Ge Si Si Si Ge Si Si Si Ge Si Si Si Ge Si Si Si Ge Si Si Si Ge Si Si H H H H Si Ge Si Si Si Ge Si Si Si Ge Si Si Si Ge Si Si Si Ge Si Si Si Ge Si Si Si Ge Si Si Si Ge Si Si Si Ge Si Si H H H H", "substrate_atoms": 80, "positions_from_the_learned_potential_A": [[-1.68, 5.05, 6.64], [-3.37, 3.37, 6.62], [0.01, 6.74, 9.01], [-1.68, 5.05, 9.01], [-1.68, 5.05, 11.38], [-3.37, 6.73, 11.38], [-3.37, 3.37, 13.76], [-1.68, 5.05, 13.76], [-1.68, 5.05, 16.14], [-0.0, 3.37, 16.14], [-3.37, 3.37, 18.52], [-1.68, 5.05, 18.52], [-1.67, 5.07, 20.81], [-3.29, 3.36, 20.97], [-3.71, 3.43, 23.24], [-1.23, 4.81, 23.78], [-1.68, 8.41, 6.64], [-3.37, 6.73, 6.62], [-3.36, 3.37, 9.01], [-1.68, 8.42, 9.01], [-1.68, 8.41, 11.38], [-3.37, 10.1, 11.38], [-3.37, 6.73, 13.76], [-1.68, 8.41, 13.76], [-1.68, 8.41, 16.14], [-0.0, 6.73, 16.14], [-3.37, 6.73, 18.52], [-1.68, 8.41, 18.52], [-1.71, 8.36, 20.89], [-3.37, 6.68, 20.89], [-3.49, 6.89, 23.53], [-1.72, 8.25, 23.09], [-5.05, 5.05, 6.64], [-0.0, 0.0, 6.62], [-3.36, 6.74, 9.01], [-5.04, 5.05, 9.01], [-5.05, 5.05, 11.38], [-0.0, 3.37, 11.38], [0.0, 0.0, 13.76], [-5.05, 5.05, 13.76], [-5.05, 5.05, 16.14], [-3.37, 3.37, 16.14], [0.0, 0.0, 18.52], [-5.05, 5.05, 18.52], [-5.05, 5.05, 20.83], [0.0, 0.06, 20.9], [-3.24, 9.97, 23.5], [-5.04, 5.06, 23.05], [1.68, 5.05, 6.64], [-0.0, 3.37, 6.62], [-6.72, 3.37, 9.01], [1.69, 5.05, 9.01], [1.68, 5.05, 11.38], [-0.0, 6.73, 11.38], [0.0, 3.37, 13.76], [1.68, 5.05, 13.76], [1.68, 5.05, 16.14], [-3.37, 6.73, 16.14], [0.0, 3.37, 18.52], [1.68, 5.05, 18.52], [1.72, 5.1, 20.88], [-0.07, 3.37, 20.96], [0.36, 3.32, 23.22], [1.72, 5.23, 23.08], [-1.68, 1.68, 6.64], [-0.0, 6.73, 6.62], [0.01, 3.37, 9.01], [-1.68, 1.69, 9.01], [-1.68, 1.68, 11.38], [-3.37, 3.37, 11.38], [0.0, 6.73, 13.76], [-1.68, 1.68, 13.76], [-1.68, 1.68, 16.14], [-0.0, 0.0, 16.14], [0.0, 6.73, 18.52], [-1.68, 1.68, 18.52], [-1.69, 1.66, 20.81], [-0.0, 6.73, 20.92], [0.0, 6.73, 23.57], [-2.12, 1.91, 23.78], [1.68, 5.96, 50.1], [-4.16, 2.6, 48.7], [-0.85, 0.79, 48.65], [-2.5, 1.71, 47.3], [-5.9, 3.33, 47.3], [0.0, 6.73, 45.9], [-1.67, 3.35, 45.88], [1.72, 5.89, 44.5], [-0.02, 2.51, 44.49], [-4.2, 2.51, 43.07], [-0.83, 0.83, 43.1], [-2.48, 1.67, 41.68], [-5.92, 3.36, 41.68], [0.01, 6.72, 40.27], [-1.68, 3.36, 40.29], [1.73, 5.87, 38.87], [-0.03, 2.52, 38.88], [-4.2, 2.51, 37.46], [-0.83, 0.83, 37.48], [-2.48, 1.67, 36.07], [-5.92, 3.36, 36.07], [0.01, 6.72, 34.65], [-1.68, 3.36, 34.67], [1.73, 5.87, 33.26], [-0.03, 2.52, 33.26], [-4.2, 2.51, 31.84], [-0.83, 0.83, 31.87], [-2.48, 1.66, 30.42], [-5.94, 3.32, 30.47], [0.01, 6.72, 28.96], [-1.67, 3.36, 29.04], [1.74, 5.88, 27.54], [0.08, 2.54, 27.69], [-4.47, 2.68, 26.12], [-2.1, 2.23, 25.33], [-0.49, 0.78, 26.28], [0.59, 6.5, 50.95], [-3.98, 8.78, 50.98], [-1.28, 8.27, 49.68], [-0.3, 1.82, 49.55], [-3.36, 4.27, 50.1], [0.89, 4.28, 48.7], [-2.54, 5.84, 48.65], [-4.18, 6.75, 47.3], [-0.85, 5.01, 47.3], [-5.05, 5.04, 45.9], [-3.35, 8.4, 45.88], [-3.33, 4.21, 44.5], [-1.7, 7.55, 44.49], [0.85, 4.19, 43.07], [-2.52, 5.88, 43.1], [-4.16, 6.71, 41.68], [-0.87, 5.05, 41.68], [-5.04, 5.04, 40.27], [-3.36, 8.4, 40.29], [-3.32, 4.19, 38.87], [-1.71, 7.57, 38.88], [0.85, 4.19, 37.46], [-2.52, 5.88, 37.48], [-4.16, 6.71, 36.07], [-0.87, 5.05, 36.07], [-5.04, 5.04, 34.65], [-3.36, 8.4, 34.67], [-3.32, 4.19, 33.26], [-1.71, 7.57, 33.26], [0.85, 4.19, 31.84], [-2.52, 5.88, 31.87], [-4.14, 6.75, 30.47], [-0.87, 5.05, 30.43], [-5.04, 5.04, 29.16], [-3.36, 8.4, 29.01], [-3.42, 4.17, 27.7], [-1.72, 7.57, 27.54], [1.13, 4.03, 26.12], [-2.85, 5.93, 26.29], [-1.24, 4.49, 25.33], [-4.45, 4.82, 50.95], [-2.29, 3.74, 50.98], [0.41, 3.22, 49.68], [-1.98, 6.87, 49.55]], "relaxed_positions_A": [[-1.68, 5.05, 6.64], [-3.37, 3.37, 6.62], [0.01, 6.74, 9.01], [-1.68, 5.05, 9.01], [-1.68, 5.05, 11.38], [-3.37, 6.73, 11.38], [-3.37, 3.37, 13.76], [-1.68, 5.05, 13.76], [-1.68, 5.05, 16.14], [0.0, 3.37, 16.14], [-3.37, 3.37, 18.52], [-1.68, 5.05, 18.52], [-1.67, 5.08, 20.84], [-3.29, 3.35, 20.97], [-3.71, 3.43, 23.27], [-1.21, 4.82, 23.8], [-1.68, 8.41, 6.64], [-3.37, 6.73, 6.62], [-3.36, 3.37, 9.01], [-1.68, 8.42, 9.01], [-1.68, 8.41, 11.38], [-3.37, 10.1, 11.38], [-3.37, 6.73, 13.76], [-1.68, 8.41, 13.76], [-1.68, 8.41, 16.14], [0.0, 6.73, 16.14], [-3.37, 6.73, 18.52], [-1.68, 8.41, 18.52], [-1.72, 8.36, 20.91], [-3.37, 6.69, 20.87], [-3.51, 6.88, 23.62], [-1.71, 8.22, 23.13], [-5.05, 5.05, 6.64], [-0.0, 0.0, 6.62], [-3.36, 6.74, 9.01], [-5.04, 5.05, 9.01], [-5.05, 5.05, 11.38], [0.0, 3.37, 11.38], [0.0, 0.0, 13.76], [-5.05, 5.05, 13.76], [-5.05, 5.05, 16.14], [-3.37, 3.37, 16.14], [0.0, 0.0, 18.52], [-5.05, 5.05, 18.52], [-5.04, 5.05, 20.84], [0.0, 0.05, 20.88], [-3.22, 9.96, 23.6], [-5.05, 5.05, 23.04], [1.68, 5.05, 6.64], [-0.0, 3.37, 6.62], [-6.72, 3.37, 9.01], [1.69, 5.05, 9.01], [1.68, 5.05, 11.38], [0.0, 6.73, 11.38], [0.0, 3.37, 13.76], [1.68, 5.05, 13.76], [1.68, 5.05, 16.14], [-3.37, 6.73, 16.14], [0.0, 3.37, 18.52], [1.68, 5.05, 18.52], [1.72, 5.1, 20.91], [-0.07, 3.38, 20.97], [0.35, 3.31, 23.26], [1.71, 5.25, 23.13], [-1.68, 1.68, 6.64], [-0.0, 6.73, 6.62], [0.01, 3.37, 9.01], [-1.68, 1.69, 9.01], [-1.68, 1.68, 11.38], [-3.37, 3.37, 11.38], [0.0, 6.73, 13.76], [-1.68, 1.68, 13.76], [-1.68, 1.68, 16.14], [0.0, 0.0, 16.14], [0.0, 6.73, 18.52], [-1.68, 1.68, 18.52], [-1.7, 1.65, 20.84], [0.0, 6.73, 20.89], [-0.0, 6.73, 23.66], [-2.14, 1.91, 23.8], [1.69, 5.96, 50.17], [-4.16, 2.6, 48.77], [-0.85, 0.79, 48.72], [-2.5, 1.71, 47.36], [-5.9, 3.33, 47.36], [0.0, 6.73, 45.97], [-1.66, 3.36, 45.95], [1.72, 5.89, 44.56], [-0.02, 2.51, 44.55], [-4.2, 2.51, 43.14], [-0.83, 0.83, 43.17], [-2.48, 1.67, 41.75], [-5.92, 3.36, 41.75], [0.01, 6.72, 40.33], [-1.67, 3.36, 40.36], [1.73, 5.87, 38.94], [-0.03, 2.52, 38.94], [-4.2, 2.51, 37.52], [-0.83, 0.83, 37.55], [-2.48, 1.67, 36.13], [-5.92, 3.36, 36.13], [0.01, 6.72, 34.72], [-1.67, 3.36, 34.74], [1.73, 5.87, 33.32], [-0.03, 2.52, 33.33], [-4.2, 2.51, 31.91], [-0.83, 0.83, 31.93], [-2.49, 1.65, 30.5], [-5.94, 3.32, 30.53], [0.01, 6.72, 29.0], [-1.67, 3.36, 29.15], [1.75, 5.87, 27.57], [0.06, 2.55, 27.81], [-4.41, 2.7, 26.21], [-2.1, 2.25, 25.34], [-0.5, 0.83, 26.36], [0.59, 6.51, 51.02], [-3.98, 8.79, 51.05], [-1.28, 8.27, 49.74], [-0.3, 1.82, 49.62], [-3.36, 4.28, 50.17], [0.89, 4.28, 48.77], [-2.54, 5.84, 48.72], [-4.18, 6.76, 47.36], [-0.85, 5.01, 47.36], [-5.04, 5.05, 45.97], [-3.35, 8.4, 45.95], [-3.33, 4.21, 44.56], [-1.7, 7.56, 44.55], [0.85, 4.2, 43.14], [-2.52, 5.88, 43.17], [-4.16, 6.72, 41.75], [-0.87, 5.05, 41.75], [-5.04, 5.04, 40.33], [-3.36, 8.41, 40.36], [-3.32, 4.19, 38.94], [-1.71, 7.57, 38.94], [0.85, 4.2, 37.52], [-2.52, 5.88, 37.55], [-4.16, 6.72, 36.13], [-0.87, 5.05, 36.13], [-5.04, 5.04, 34.72], [-3.36, 8.41, 34.74], [-3.32, 4.19, 33.32], [-1.71, 7.57, 33.33], [0.85, 4.2, 31.91], [-2.52, 5.88, 31.93], [-4.14, 6.76, 30.53], [-0.85, 5.06, 30.5], [-5.04, 5.04, 29.24], [-3.36, 8.4, 29.07], [-3.41, 4.16, 27.81], [-1.74, 7.57, 27.58], [1.07, 4.01, 26.2], [-2.85, 5.89, 26.36], [-1.25, 4.47, 25.34], [-4.45, 4.82, 51.02], [-2.29, 3.74, 51.05], [0.41, 3.22, 49.74], [-1.98, 6.87, 49.62]], "largest_force_eV_per_A": 0.048}, "notes_on_the_results": {"warnings": ["Alone, the slab of Si₃Ge has states deep in its gap, as a face that isn't fully reconstructed does. Its bare levels, the dipole and the work may therefore be far from a real surface's, and so may the line-up where the crystals hardly bond.", "The joined cell has next to no gap in r²SCAN, so the offsets depend on how the states there are filled.", "The joined cell has rearranged, moving an atom of Si in Si₃Ge by 2.1 Å, and another search could end elsewhere.", "Alone, the slab of Si₃Ge has rearranged, moving an atom of Si by 2.2 Å, much as in the joined cell. Its bare levels are that slab's, and the work is measured against it."]}, "run_times": ["structure search with the learned potential PET-MAD and D3 (160 atoms): 421 s on 16 vCPUs (AMD EPYC).", "r²SCAN+rVV10 potentials and edges of a bulk crystal in our DFT code, 2 runs (2 to 4 atoms): 4 to 5 s each on 16 vCPUs (AMD EPYC).", "HSE06 band edges of a bulk crystal in our DFT code, 2 runs (2 to 4 atoms): 4 to 7 s each on 16 vCPUs (AMD EPYC).", "r²SCAN+rVV10 relaxation of a slab in our DFT code, 3 runs (80 to 160 atoms): 25 to 131 s each on 16 vCPUs (AMD EPYC, Intel Xeon).", "r²SCAN+rVV10 single point of a slab in our DFT code, 3 runs (80 to 160 atoms): 36 to 122 s each on 16 vCPUs (AMD EPYC)."]}